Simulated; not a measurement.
{"material": "P2₁/c As₂Se₃(010) on R-3c Ba₃W₂O₉(01-12)", "family": "junctions of semiconductors and insulators", "design": {"substrate": "Ba3W2O9", "film": "As2Se3", "fit": 1}, "method": "One abrupt interface between two stoichiometric slabs in vacuum, at 0 K, with the film strained to the substrate. Indices are on the axes of each space group's standard setting. Each crystal was relaxed beforehand in r²SCAN+rVV10 in VASP. The learned potential PET-MAD ranked its faces and endings, and with D3 chose the arrangement, and but for magnetic metals and some other magnets set the film's thinning and inner displacements and each slab's far face, which DFT holds as they are. r²SCAN+rVV10 in our DFT code (PAW, 480 eV, dipole correction) relaxed up to 6 Å on each side of the interface, and the same atoms of each slab alone, for up to three pairs of endings. The values are those of the pair with the highest work of separation less the cost of its two cuts, which is the potential's less what the bare slabs gain in DFT. Band edges are those of the unstrained bulk crystals in HSE06, plus any spin–orbit shift from r²SCAN in VASP, lined up by the atoms' potentials in each slab's middle, and followed to the interface along any field there.", "check_against_measurements": {"summary": "The valence offsets were compared with published measurements on 103 pairs, whatever face was measured, and the conduction offsets on 40, many of them derived from measured gaps. They were 0.91 and 0.93 eV off (root mean square). Half of the valence offsets were within 0.38 eV, but 19 missed by over 1 eV, and the worst by 3.9 eV. Sorted afterwards, those with a face that is said to be made neutral by a partly filled plane, or with a warning of a field, did no better than predicting no change, and those with a gap of over 6 eV were about 1.2 eV off. The work and the dipole are unchecked. About a fifth of the library was added after this comparison: most of its magnets, ordered alloys and semimetals, every crystal of over 24 atoms, and those with Pr, Nd or a noble gas.", "properties": {"valence offset": {"bar": "missed, with a mean error in a change of 0.92 eV, against a bar of 0.35 and 1.76 for predicting no change", "least_change_taken_as_resolved": "0.95 eV"}, "conduction offset": {"bar": "missed, with a mean error in a change of 0.70 eV, against a bar of 0.35 and 1.42 for predicting no change", "least_change_taken_as_resolved": "0.95 eV"}}}, "warnings": ["Only those faces of Ba₃W₂O₉ that have small cells were tried, so it may have one of lower energy.", "Nothing tests how far the two crystals would react in time, or whether this interface could be grown. Other faces, endings or oxygen contents can give very different values."], "caution": "Some of these results are doubtful; see the notes after them.", "substrate": {"formula": "Ba3W2O9", "space_group": "R-3c", "lattice_lengths_A": [10.1, 10.1, 13.839], "face": "(01-12)", "cells_in_the_ending": 1, "outer_planes_before_relaxing": "O₂, Ba₂O₂ at 0.9 Å, W₂O₂ at 1.6 Å, O₂ at 1.8 Å (the cut goes through a plane of O₄, and leaves it partly filled, with O₂)", "on_the_relaxed_bare_face": "each element's outermost atom lies at a depth of 0.0 Å for O, 1.0 Å for Ba and 1.3 Å for W", "hse06_gap_eV": 4.92, "r2scan_rvv10_gap_without_spin_orbit_coupling_eV": 3.89, "spin_orbit_coupling_included": true, "bare_ionisation_energy_eV": 7.13, "bare_electron_affinity_eV": 2.2}, "film": {"formula": "As2Se3", "space_group": "P2_1/c", "lattice_lengths_A": [4.306, 9.982, 12.828], "face": "(010)", "cells_in_the_ending": 1, "outer_planes_before_relaxing": "Se₂, As₂Se at 1.0 Å, As₂Se at 2.2 Å, Se₂ at 3.0 Å", "on_the_relaxed_bare_face": "each element's outermost atom lies at a depth of 0.0 Å for Se and 0.9 Å for As", "note": "The lattice lengths are the unstrained crystal's, and the bare levels the strained film's.", "hse06_gap_eV": 1.96, "r2scan_rvv10_gap_without_spin_orbit_coupling_eV": 1.47, "spin_orbit_coupling_included": true, "bare_ionisation_energy_eV": 5.61, "bare_electron_affinity_eV": 3.65}, "fit": "3 cells of As₂Se₃(010) on 2 of Ba₃W₂O₉(01-12), with [001] along [2-201], in 150.2 Å² and 374 atoms; the film is strained by −0.4% and −3.7% in the plane and +1.1% along its normal", "values": {"valence_offset_eV": 1.36, "conduction_offset_eV": -1.6, "work_of_separation_J_per_m2": 0.35, "shortest_distance_across_A": 2.74, "interface_dipole_eV": -0.16, "alignment": "straddling (type I), with the lower conduction edge in As₂Se₃ and the higher valence edge in As₂Se₃"}, "standard_errors": {}, "definitions": {"valence_offset_eV": "The film's valence edge less the substrate's.", "conduction_offset_eV": "The film's conduction edge less the substrate's.", "work_of_separation_J_per_m2": "The energy to part the interface into two relaxed slabs, with the film still strained.", "shortest_distance_across_A": "The shortest distance between an atom of the substrate and one of the film.", "interface_dipole_eV": "How far joining raises the film's levels against the substrate's, from where a common vacuum level puts them."}, "search": ["the learned potential PET-MAD, with D3's dispersion, relaxed 32 placings, and has a work of separation of 0.37 J/m² for this one", "Ba₃W₂O₉ ends, before relaxing and in one cell of its face, in O₂, Ba₂O₂ at 0.9 Å, W₂O₂ at 1.6 Å, O₂ at 1.8 Å (the cut goes through a plane of O₄, and leaves it partly filled, with O₂)", "As₂Se₃ ends, before relaxing and in one cell of its face, in Se₂, As₂Se at 1.0 Å, As₂Se at 2.2 Å, Se₂ at 3.0 Å"], "other_endings": [], "bonding": "shortest distance across 2.74 Å (As–O, the film's atom first); contacts within 1.17 times their covalent radii and 0.7 Å of both atoms' shortest: Se–Ba 5.3 per nm² at 3.35–3.83 Å, As–Ba 0.7 per nm² at 3.67 Å", "structure": {"cell_A": [[7.435, 10.1, 0.0], [-7.435, 10.1, 0.0], [0.0, 0.0, 60.48]], "symbols": "O O Ba Ba O O W W O O O O Ba Ba O O O O O O W W O O Ba Ba O O O O Ba Ba O O W W O O O O Ba Ba O O O O O O W W O O Ba Ba O O O O Ba Ba O O W W O O O O Ba Ba O O O O O O W W O O Ba Ba O O O O Ba Ba O O W W O O O O Ba Ba O O O O O O W W O O Ba Ba O O O O Ba Ba O O W W O O O O Ba Ba O O O O O O W W O O Ba Ba O O O O Ba Ba O O W W O O O O Ba Ba O O O O O O W W O O Ba Ba O O O O Ba Ba O O W W O O O O Ba Ba O O O O O O W W O O Ba Ba O O O O Ba Ba O O W W O O O O Ba Ba O O O O O O W W O O Ba Ba O O Se Se As As Se Se As As Se Se Se Se As As Se Se As As Se Se Se Se As As Se Se As As Se Se Se Se As As Se Se As As Se Se Se Se As As Se Se As As Se Se Se Se As As Se Se As As Se Se Se Se As As Se Se As As Se Se Se Se As As Se Se As As Se Se Se Se As As Se Se As As Se Se Se Se As As Se Se As As Se Se Se Se As As Se Se As As Se Se Se Se As As Se Se As As Se Se Se Se As As Se Se As As Se Se Se Se As As Se Se As As Se Se Se Se As As Se Se As As Se Se", "substrate_atoms": 224, "positions_from_the_learned_potential_A": [[0.38, 1.06, 6.99], [-3.34, 14.1, 6.98], [1.54, 3.4, 7.98], [-2.17, 11.75, 7.98], [1.57, 8.51, 7.79], [-2.15, 16.74, 7.79], [-6.44, 10.11, 8.31], [-2.72, 15.14, 8.32], [-4.8, 10.95, 8.58], [-1.08, 14.31, 8.58], [6.58, 9.45, 8.77], [2.86, 5.7, 8.77], [0.08, 6.86, 9.55], [3.8, 8.3, 9.54], [0.16, 1.53, 9.64], [-3.56, 13.62, 9.64], [-2.56, 15.86, 10.32], [1.16, 9.39, 10.32], [1.38, 4.23, 10.49], [-2.33, 10.92, 10.49], [3.0, 5.03, 10.74], [-0.71, 10.13, 10.74], [2.52, 6.69, 11.3], [-1.2, 18.56, 11.3], [-5.0, 11.73, 11.35], [-1.28, 13.52, 11.35], [-3.81, 14.36, 12.26], [-0.09, 10.89, 12.26], [-0.15, 15.96, 12.4], [3.57, 9.29, 12.4], [1.03, 8.43, 13.25], [4.75, 6.72, 13.25], [0.97, 3.41, 13.29], [-2.74, 11.74, 13.29], [0.49, 5.05, 13.89], [-3.23, 10.1, 13.89], [2.08, 5.88, 14.16], [5.8, 9.27, 14.16], [-1.42, 14.41, 14.25], [-5.14, 10.84, 14.25], [-0.42, 11.82, 15.04], [-4.14, 13.43, 15.04], [-0.42, 16.62, 15.04], [3.3, 8.63, 15.04], [-3.14, 10.84, 15.83], [0.58, 4.31, 15.83], [0.8, 9.27, 15.92], [-2.92, 15.98, 15.92], [-5.05, 10.1, 16.19], [-1.33, 15.15, 16.19], [-5.53, 11.74, 16.79], [-1.82, 13.51, 16.79], [1.84, 6.72, 16.83], [5.56, 8.43, 16.83], [3.02, 9.29, 17.68], [-0.69, 15.96, 17.68], [-0.72, 10.91, 17.83], [2.99, 4.24, 17.83], [0.46, 3.38, 18.67], [-3.26, 11.77, 18.67], [0.4, 8.46, 18.71], [4.12, 6.69, 18.71], [-0.09, 10.1, 19.32], [3.63, 5.05, 19.32], [-5.93, 10.93, 19.59], [-2.21, 14.32, 19.59], [5.44, 9.36, 19.67], [1.72, 5.79, 19.67], [-1.0, 16.87, 20.47], [2.72, 8.38, 20.47], [-1.0, 11.57, 20.47], [-4.71, 13.68, 20.47], [3.72, 5.79, 21.26], [0.0, 9.36, 21.26], [0.22, 4.22, 21.34], [-3.5, 10.93, 21.34], [1.81, 5.05, 21.61], [-1.9, 10.1, 21.61], [1.33, 6.69, 22.22], [5.04, 8.46, 22.22], [-6.17, 11.77, 22.26], [-2.45, 13.48, 22.26], [2.44, 4.23, 23.1], [-1.27, 10.91, 23.11], [-1.29, 15.95, 23.22], [2.42, 9.31, 23.24], [-0.16, 18.58, 24.18], [3.6, 6.7, 24.1], [-0.19, 13.51, 24.17], [-3.97, 11.73, 24.26], [-0.68, 15.17, 24.72], [-4.45, 10.08, 24.83], [0.9, 5.88, 24.99], [4.67, 9.3, 25.02], [-2.57, 14.44, 25.1], [-6.32, 10.83, 25.29], [-1.51, 11.9, 25.94], [2.18, 3.27, 25.94], [-1.57, 16.67, 25.82], [2.17, 8.61, 25.86], [-4.29, 10.76, 26.8], [-0.59, 14.49, 26.69], [-0.34, 19.38, 27.01], [3.34, 5.88, 26.79], [-6.14, 10.11, 27.28], [-2.46, 15.16, 27.09], [0.74, 1.59, 27.87], [-3.03, 13.56, 27.63], [0.81, 6.74, 27.48], [4.45, 8.47, 27.59], [1.96, 9.17, 28.49], [-1.91, 16.17, 28.45], [0.38, 11.16, 6.99], [4.1, 14.1, 6.98], [1.54, 13.51, 7.98], [5.26, 11.75, 7.98], [-5.86, 8.51, 7.79], [-2.15, 6.64, 7.79], [1.0, 10.11, 8.31], [-2.72, 5.04, 8.32], [2.64, 10.95, 8.58], [-1.08, 4.21, 8.58], [-0.86, 9.45, 8.77], [2.86, 15.8, 8.77], [0.08, 16.96, 9.55], [-3.64, 8.3, 9.54], [0.16, 11.63, 9.64], [3.87, 13.62, 9.64], [-2.56, 5.76, 10.32], [-6.28, 9.39, 10.32], [1.38, 14.33, 10.49], [5.1, 10.92, 10.49], [3.0, 15.13, 10.74], [6.72, 10.13, 10.74], [-4.92, 6.69, 11.3], [-1.2, 8.46, 11.3], [2.44, 11.73, 11.35], [-1.28, 3.42, 11.35], [3.62, 14.36, 12.26], [-0.09, 0.79, 12.26], [-0.15, 5.86, 12.4], [-3.87, 9.29, 12.4], [1.03, 18.53, 13.25], [-2.69, 6.72, 13.25], [0.97, 13.51, 13.29], [4.69, 11.74, 13.29], [0.49, 15.15, 13.89], [4.21, 10.1, 13.89], [2.08, 15.98, 14.16], [-1.64, 9.27, 14.16], [-1.42, 4.31, 14.25], [2.3, 10.84, 14.25], [-0.42, 1.72, 15.04], [3.3, 13.43, 15.04], [-0.42, 6.52, 15.04], [-4.14, 8.63, 15.04], [4.3, 10.84, 15.83], [0.58, 14.41, 15.83], [-6.64, 9.27, 15.92], [-2.92, 5.88, 15.92], [2.39, 10.1, 16.19], [-1.33, 5.05, 16.19], [1.9, 11.74, 16.79], [-1.82, 3.41, 16.79], [1.84, 16.82, 16.83], [-1.87, 8.43, 16.83], [-4.41, 9.29, 17.68], [-0.69, 5.86, 17.68], [6.71, 10.91, 17.83], [2.99, 14.34, 17.83], [0.46, 13.48, 18.67], [4.18, 11.77, 18.67], [0.4, 18.56, 18.71], [-3.32, 6.69, 18.71], [7.35, 10.1, 19.32], [3.63, 15.15, 19.32], [1.5, 10.93, 19.59], [-2.21, 4.22, 19.59], [-2.0, 9.36, 19.67], [1.72, 15.89, 19.67], [-1.0, 6.77, 20.47], [-4.71, 8.38, 20.47], [-1.0, 1.47, 20.47], [2.72, 13.68, 20.47], [-3.71, 5.79, 21.26], [0.0, 19.46, 21.26], [0.22, 14.32, 21.34], [3.94, 10.93, 21.34], [1.81, 15.15, 21.61], [5.53, 10.1, 21.61], [1.33, 16.79, 22.22], [-2.39, 8.46, 22.22], [1.27, 11.77, 22.26], [-2.45, 3.38, 22.26], [2.46, 14.34, 23.1], [6.18, 10.91, 23.1], [-1.36, 5.84, 23.27], [-5.08, 9.32, 23.32], [-0.12, 8.48, 24.13], [-3.86, 6.7, 24.15], [-0.23, 3.41, 24.22], [3.54, 11.75, 24.17], [-0.72, 5.08, 24.77], [3.06, 10.09, 24.74], [0.93, 15.97, 25.01], [-2.82, 9.29, 25.06], [-2.59, 4.34, 25.22], [1.17, 10.84, 25.15], [5.93, 11.89, 25.97], [2.23, 13.37, 25.91], [-1.57, 6.57, 25.9], [-5.31, 8.58, 25.95], [3.19, 10.82, 26.68], [-0.56, 4.39, 26.75], [-0.32, 9.31, 26.89], [-4.05, 5.89, 26.94], [1.31, 10.16, 27.14], [-2.42, 5.06, 27.2], [0.75, 11.76, 27.68], [4.45, 13.57, 27.78], [0.73, 16.77, 27.53], [-2.96, 8.45, 27.58], [-5.52, 9.08, 28.64], [-1.83, 6.08, 28.58], [3.53, 13.27, 53.5], [0.55, 6.16, 53.31], [3.05, 11.06, 52.6], [2.8, 5.87, 52.44], [-2.8, 6.29, 52.44], [3.39, 7.99, 51.41], [4.05, 14.27, 51.4], [-0.69, 6.01, 51.26], [1.8, 14.57, 50.55], [-0.19, 8.22, 50.34], [-0.84, 3.14, 48.48], [4.63, 6.88, 48.16], [-0.31, 5.33, 47.57], [2.38, 7.18, 47.35], [3.03, 13.47, 47.37], [1.79, 5.05, 46.33], [-3.82, 5.5, 46.34], [3.41, 10.39, 46.12], [-1.56, 5.19, 45.53], [2.89, 8.19, 45.22], [3.53, 13.39, 43.44], [0.55, 6.29, 43.13], [3.02, 11.19, 42.52], [2.8, 5.98, 42.3], [-2.8, 6.43, 42.33], [3.4, 8.11, 41.28], [4.03, 14.4, 41.31], [-0.71, 6.13, 41.08], [1.78, 14.71, 40.48], [-0.19, 8.33, 40.18], [-0.84, 3.14, 38.38], [4.63, 6.88, 38.07], [-0.31, 5.33, 37.48], [2.38, 7.18, 37.25], [3.03, 13.47, 37.28], [1.79, 5.05, 36.24], [-3.82, 5.5, 36.25], [3.41, 10.39, 36.03], [-1.56, 5.19, 35.44], [2.89, 8.19, 35.13], [3.52, 13.23, 33.15], [0.56, 6.18, 33.12], [3.01, 11.03, 32.25], [2.78, 5.85, 32.22], [-2.88, 6.26, 32.24], [3.39, 7.98, 31.16], [4.05, 14.3, 31.06], [-0.75, 5.99, 31.1], [1.78, 14.55, 30.21], [-0.38, 8.22, 30.25], [6.01, 9.9, 53.5], [-4.41, 12.89, 53.31], [5.53, 7.7, 52.6], [-2.16, 12.6, 52.44], [-0.32, 2.93, 52.44], [-1.57, 14.72, 51.41], [6.53, 10.9, 51.4], [1.79, 2.64, 51.26], [4.27, 11.2, 50.55], [2.29, 4.85, 50.34], [-5.8, 9.87, 48.48], [-0.33, 13.61, 48.16], [-5.26, 12.06, 47.57], [-2.58, 13.92, 47.35], [5.51, 10.1, 47.37], [-3.16, 11.78, 46.33], [-1.34, 2.13, 46.34], [-1.54, 17.12, 46.12], [0.92, 1.82, 45.53], [-2.07, 14.93, 45.22], [6.01, 10.02, 43.44], [-4.41, 13.02, 43.13], [5.49, 7.83, 42.52], [-2.16, 12.72, 42.3], [-0.33, 3.06, 42.33], [-1.56, 14.85, 41.28], [6.51, 11.03, 41.31], [1.77, 2.77, 41.08], [4.26, 11.34, 40.48], [2.29, 4.96, 40.18], [-5.8, 9.87, 38.38], [-0.33, 13.61, 38.07], [-5.26, 12.06, 37.48], [-2.58, 13.92, 37.25], [5.51, 10.1, 37.28], [-3.16, 11.78, 36.24], [-1.34, 2.13, 36.25], [-1.54, 17.12, 36.03], [0.92, 1.82, 35.44], [-2.07, 14.93, 35.13], [5.95, 9.98, 33.26], [-4.41, 12.91, 33.01], [5.46, 7.73, 32.44], [-2.15, 12.62, 32.15], [-0.35, 2.97, 32.17], [-1.57, 14.74, 31.12], [6.51, 10.96, 31.13], [1.77, 2.62, 30.96], [4.27, 11.24, 30.2], [2.32, 4.84, 30.11], [1.05, 16.63, 53.5], [-1.93, 9.53, 53.31], [0.57, 14.43, 52.6], [0.32, 9.24, 52.44], [-5.28, 9.66, 52.44], [0.91, 11.36, 51.41], [1.57, 17.64, 51.4], [-3.17, 9.38, 51.26], [-0.68, 17.93, 50.55], [-2.67, 11.58, 50.34], [-3.32, 6.5, 48.48], [2.15, 10.24, 48.16], [-2.79, 8.7, 47.57], [-0.1, 10.55, 47.35], [0.55, 16.84, 47.37], [-0.69, 8.41, 46.33], [-6.29, 8.87, 46.34], [0.94, 13.76, 46.12], [-4.04, 8.56, 45.53], [0.41, 11.56, 45.22], [1.05, 16.75, 43.44], [-1.93, 9.65, 43.13], [0.54, 14.56, 42.52], [0.32, 9.35, 42.3], [-5.28, 9.79, 42.33], [0.92, 11.48, 41.28], [1.55, 17.76, 41.31], [-3.19, 9.5, 41.08], [-0.69, 18.07, 40.48], [-2.67, 11.7, 40.18], [-3.32, 6.5, 38.38], [2.15, 10.24, 38.07], [-2.79, 8.7, 37.48], [-0.1, 10.55, 37.25], [0.55, 16.84, 37.28], [-0.69, 8.41, 36.24], [-6.29, 8.87, 36.25], [0.94, 13.76, 36.03], [-4.04, 8.56, 35.44], [0.41, 11.56, 35.13], [1.04, 16.6, 33.29], [-1.94, 9.57, 33.13], [0.55, 14.43, 32.28], [0.3, 9.27, 32.28], [-5.34, 9.76, 32.32], [0.87, 11.34, 31.13], [1.59, 17.76, 31.26], [-3.23, 9.45, 31.11], [-0.66, 18.05, 30.45], [-2.77, 11.58, 30.08]], "relaxed_positions_A": [[0.38, 1.06, 6.99], [-3.34, 14.1, 6.98], [1.54, 3.4, 7.98], [-2.17, 11.75, 7.98], [1.57, 8.51, 7.79], [-2.15, 16.74, 7.79], [-6.44, 10.11, 8.31], [-2.72, 15.14, 8.32], [-4.8, 10.95, 8.58], [-1.08, 14.31, 8.58], [6.58, 9.45, 8.77], [2.86, 5.7, 8.77], [0.08, 6.86, 9.55], [3.8, 8.3, 9.54], [0.16, 1.53, 9.64], [-3.56, 13.62, 9.64], [-2.56, 15.86, 10.32], [1.16, 9.39, 10.32], [1.38, 4.23, 10.49], [-2.33, 10.92, 10.49], [3.0, 5.03, 10.74], [-0.71, 10.13, 10.74], [2.52, 6.69, 11.3], [-1.2, 18.56, 11.3], [-5.0, 11.73, 11.35], [-1.28, 13.52, 11.35], [-3.81, 14.36, 12.26], [-0.09, 10.89, 12.26], [-0.15, 15.96, 12.4], [3.57, 9.29, 12.4], [1.03, 8.43, 13.25], [4.75, 6.72, 13.25], [0.97, 3.41, 13.29], [-2.74, 11.74, 13.29], [0.49, 5.05, 13.89], [-3.23, 10.1, 13.89], [2.08, 5.88, 14.16], [5.8, 9.27, 14.16], [-1.42, 14.41, 14.25], [-5.14, 10.84, 14.25], [-0.42, 11.82, 15.04], [-4.14, 13.43, 15.04], [-0.42, 16.62, 15.04], [3.3, 8.63, 15.04], [-3.14, 10.84, 15.83], [0.58, 4.31, 15.83], [0.8, 9.27, 15.92], [-2.92, 15.98, 15.92], [-5.05, 10.1, 16.19], [-1.33, 15.15, 16.19], [-5.53, 11.74, 16.79], [-1.82, 13.51, 16.79], [1.84, 6.72, 16.83], [5.56, 8.43, 16.83], [3.02, 9.29, 17.68], [-0.69, 15.96, 17.68], [-0.72, 10.91, 17.83], [2.99, 4.24, 17.83], [0.46, 3.38, 18.67], [-3.26, 11.77, 18.67], [0.4, 8.46, 18.71], [4.12, 6.69, 18.71], [-0.09, 10.1, 19.32], [3.63, 5.05, 19.32], [-5.93, 10.93, 19.59], [-2.21, 14.32, 19.59], [5.44, 9.36, 19.67], [1.72, 5.79, 19.67], [-1.0, 16.87, 20.47], [2.72, 8.38, 20.47], [-1.0, 11.57, 20.47], [-4.71, 13.68, 20.47], [3.72, 5.79, 21.26], [0.0, 9.36, 21.26], [0.22, 4.22, 21.34], [-3.5, 10.93, 21.34], [1.81, 5.05, 21.61], [-1.9, 10.1, 21.61], [1.33, 6.69, 22.22], [5.04, 8.46, 22.22], [-6.17, 11.77, 22.26], [-2.45, 13.48, 22.26], [2.44, 4.23, 23.1], [-1.28, 10.91, 23.11], [-1.29, 15.95, 23.2], [2.42, 9.31, 23.23], [-0.16, 18.58, 24.17], [3.6, 6.7, 24.1], [-0.19, 13.51, 24.16], [-3.96, 11.73, 24.25], [-0.68, 15.18, 24.71], [-4.45, 10.07, 24.82], [0.9, 5.87, 24.97], [4.67, 9.3, 25.01], [-2.57, 14.43, 25.09], [-6.32, 10.83, 25.27], [-1.51, 11.89, 25.92], [2.18, 3.27, 25.93], [-1.56, 16.68, 25.8], [2.17, 8.6, 25.84], [-4.3, 10.76, 26.79], [-0.59, 14.48, 26.67], [-0.33, 19.38, 26.98], [3.36, 5.88, 26.77], [-6.13, 10.11, 27.28], [-2.45, 15.14, 27.08], [0.73, 1.59, 27.86], [-3.03, 13.56, 27.64], [0.81, 6.74, 27.48], [4.45, 8.46, 27.59], [1.96, 9.17, 28.47], [-1.89, 16.16, 28.43], [0.38, 11.16, 6.99], [4.1, 14.1, 6.98], [1.54, 13.51, 7.98], [5.26, 11.75, 7.98], [-5.86, 8.51, 7.79], [-2.15, 6.64, 7.79], [1.0, 10.11, 8.31], [-2.72, 5.04, 8.32], [2.64, 10.95, 8.58], [-1.08, 4.21, 8.58], [-0.86, 9.45, 8.77], [2.86, 15.8, 8.77], [0.08, 16.96, 9.55], [-3.64, 8.3, 9.54], [0.16, 11.63, 9.64], [3.87, 13.62, 9.64], [-2.56, 5.76, 10.32], [-6.28, 9.39, 10.32], [1.38, 14.33, 10.49], [5.1, 10.92, 10.49], [3.0, 15.13, 10.74], [6.72, 10.13, 10.74], [-4.92, 6.69, 11.3], [-1.2, 8.46, 11.3], [2.44, 11.73, 11.35], [-1.28, 3.42, 11.35], [3.62, 14.36, 12.26], [-0.09, 0.79, 12.26], [-0.15, 5.86, 12.4], [-3.87, 9.29, 12.4], [1.03, 18.53, 13.25], [-2.69, 6.72, 13.25], [0.97, 13.51, 13.29], [4.69, 11.74, 13.29], [0.49, 15.15, 13.89], [4.21, 10.1, 13.89], [2.08, 15.98, 14.16], [-1.64, 9.27, 14.16], [-1.42, 4.31, 14.25], [2.3, 10.84, 14.25], [-0.42, 1.72, 15.04], [3.3, 13.43, 15.04], [-0.42, 6.52, 15.04], [-4.14, 8.63, 15.04], [4.3, 10.84, 15.83], [0.58, 14.41, 15.83], [-6.64, 9.27, 15.92], [-2.92, 5.88, 15.92], [2.39, 10.1, 16.19], [-1.33, 5.05, 16.19], [1.9, 11.74, 16.79], [-1.82, 3.41, 16.79], [1.84, 16.82, 16.83], [-1.87, 8.43, 16.83], [-4.41, 9.29, 17.68], [-0.69, 5.86, 17.68], [6.71, 10.91, 17.83], [2.99, 14.34, 17.83], [0.46, 13.48, 18.67], [4.18, 11.77, 18.67], [0.4, 18.56, 18.71], [-3.32, 6.69, 18.71], [7.35, 10.1, 19.32], [3.63, 15.15, 19.32], [1.5, 10.93, 19.59], [-2.21, 4.22, 19.59], [-2.0, 9.36, 19.67], [1.72, 15.89, 19.67], [-1.0, 6.77, 20.47], [-4.71, 8.38, 20.47], [-1.0, 1.47, 20.47], [2.72, 13.68, 20.47], [-3.71, 5.79, 21.26], [0.0, 19.46, 21.26], [0.22, 14.32, 21.34], [3.94, 10.93, 21.34], [1.81, 15.15, 21.61], [5.53, 10.1, 21.61], [1.33, 16.79, 22.22], [-2.39, 8.46, 22.22], [1.27, 11.77, 22.26], [-2.45, 3.38, 22.26], [2.45, 14.34, 23.1], [6.17, 10.91, 23.1], [-1.36, 5.83, 23.25], [-5.08, 9.32, 23.3], [-0.12, 8.48, 24.13], [-3.87, 6.7, 24.15], [-0.23, 3.41, 24.21], [3.54, 11.74, 24.15], [-0.72, 5.08, 24.76], [3.05, 10.09, 24.73], [0.94, 15.97, 25.0], [-2.82, 9.29, 25.05], [-2.59, 4.33, 25.21], [1.16, 10.84, 25.13], [5.93, 11.88, 25.95], [2.22, 13.38, 25.9], [-1.56, 6.57, 25.88], [-5.3, 8.58, 25.94], [3.18, 10.82, 26.67], [-0.56, 4.39, 26.73], [-0.31, 9.31, 26.87], [-4.04, 5.89, 26.91], [1.32, 10.16, 27.13], [-2.41, 5.04, 27.19], [0.75, 11.75, 27.68], [4.45, 13.57, 27.79], [0.74, 16.77, 27.53], [-2.94, 8.44, 27.59], [-5.52, 9.09, 28.63], [-1.83, 6.07, 28.56], [3.54, 13.15, 53.48], [0.56, 6.04, 53.29], [3.06, 10.94, 52.57], [2.81, 5.75, 52.42], [-2.79, 6.18, 52.42], [3.4, 7.87, 51.39], [4.06, 14.15, 51.38], [-0.68, 5.89, 51.24], [1.81, 14.45, 50.52], [-0.18, 8.1, 50.32], [-0.83, 3.02, 48.45], [4.64, 6.76, 48.14], [-0.3, 5.21, 47.55], [2.39, 7.07, 47.33], [3.04, 13.35, 47.35], [1.8, 4.93, 46.31], [-3.8, 5.38, 46.32], [3.43, 10.27, 46.1], [-1.55, 5.07, 45.51], [2.9, 8.07, 45.2], [3.54, 13.27, 43.42], [0.56, 6.17, 43.11], [3.03, 11.08, 42.5], [2.81, 5.87, 42.28], [-2.79, 6.31, 42.31], [3.41, 8.0, 41.26], [4.04, 14.28, 41.29], [-0.7, 6.01, 41.06], [1.8, 14.59, 40.45], [-0.18, 8.21, 40.16], [-0.83, 3.02, 38.36], [4.64, 6.76, 38.05], [-0.3, 5.21, 37.46], [2.39, 7.07, 37.23], [3.04, 13.35, 37.26], [1.8, 4.93, 36.22], [-3.8, 5.38, 36.23], [3.43, 10.27, 36.01], [-1.55, 5.07, 35.42], [2.9, 8.07, 35.11], [3.53, 13.24, 33.17], [0.55, 6.2, 33.1], [2.99, 11.04, 32.26], [2.77, 5.87, 32.22], [-2.86, 6.25, 32.27], [3.4, 7.98, 31.14], [4.04, 14.29, 31.08], [-0.75, 6.0, 31.08], [1.77, 14.56, 30.23], [-0.37, 8.23, 30.23], [6.02, 9.78, 53.48], [-4.4, 12.77, 53.29], [5.54, 7.58, 52.57], [-2.15, 12.49, 52.42], [-0.31, 2.81, 52.42], [-1.56, 14.6, 51.39], [6.54, 10.78, 51.38], [1.8, 2.52, 51.24], [4.29, 11.08, 50.52], [2.3, 4.73, 50.32], [-5.78, 9.75, 48.45], [-0.31, 13.49, 48.14], [-5.25, 11.94, 47.55], [-2.57, 13.8, 47.33], [5.52, 9.98, 47.35], [-3.15, 11.66, 46.31], [-1.33, 2.01, 46.32], [-1.53, 17.01, 46.1], [0.93, 1.71, 45.51], [-2.06, 14.81, 45.2], [6.02, 9.9, 43.42], [-4.4, 12.9, 43.11], [5.51, 7.71, 42.5], [-2.15, 12.6, 42.28], [-0.31, 2.94, 42.31], [-1.55, 14.73, 41.26], [6.52, 10.91, 41.29], [1.78, 2.65, 41.06], [4.27, 11.22, 40.45], [2.3, 4.84, 40.16], [-5.78, 9.75, 38.36], [-0.31, 13.49, 38.05], [-5.25, 11.94, 37.46], [-2.57, 13.8, 37.23], [5.52, 9.98, 37.26], [-3.15, 11.66, 36.22], [-1.33, 2.01, 36.23], [-1.53, 17.01, 36.01], [0.93, 1.71, 35.42], [-2.06, 14.81, 35.11], [5.95, 9.98, 33.28], [-4.42, 12.94, 33.01], [5.45, 7.73, 32.44], [-2.16, 12.64, 32.17], [-0.33, 2.96, 32.22], [-1.56, 14.74, 31.11], [6.51, 10.96, 31.16], [1.76, 2.64, 30.96], [4.27, 11.24, 30.22], [2.33, 4.86, 30.1], [1.06, 16.52, 53.48], [-1.92, 9.41, 53.29], [0.58, 14.31, 52.57], [0.33, 9.12, 52.42], [-5.27, 9.54, 52.42], [0.92, 11.24, 51.39], [1.58, 17.52, 51.38], [-3.16, 9.26, 51.24], [-0.67, 17.81, 50.52], [-2.65, 11.46, 50.32], [-3.31, 6.39, 48.45], [2.16, 10.13, 48.14], [-2.77, 8.58, 47.55], [-0.09, 10.43, 47.33], [0.57, 16.72, 47.35], [-0.67, 8.3, 46.31], [-6.28, 8.75, 46.32], [0.95, 13.64, 46.1], [-4.03, 8.44, 45.51], [0.42, 11.44, 45.2], [1.06, 16.63, 43.42], [-1.92, 9.53, 43.11], [0.55, 14.44, 42.5], [0.33, 9.23, 42.28], [-5.27, 9.67, 42.31], [0.93, 11.36, 41.26], [1.57, 17.64, 41.29], [-3.17, 9.38, 41.06], [-0.68, 17.96, 40.45], [-2.66, 11.58, 40.16], [-3.31, 6.39, 38.36], [2.16, 10.13, 38.05], [-2.77, 8.58, 37.46], [-0.09, 10.43, 37.23], [0.57, 16.72, 37.26], [-0.67, 8.3, 36.22], [-6.28, 8.75, 36.23], [0.95, 13.64, 36.01], [-4.03, 8.44, 35.42], [0.42, 11.44, 35.11], [1.06, 16.61, 33.29], [-1.95, 9.59, 33.12], [0.54, 14.44, 32.3], [0.3, 9.28, 32.27], [-5.31, 9.75, 32.36], [0.88, 11.34, 31.1], [1.58, 17.77, 31.26], [-3.23, 9.46, 31.1], [-0.68, 18.05, 30.45], [-2.76, 11.61, 30.08]], "largest_force_eV_per_A": 0.068}, "notes_on_the_results": {"warnings": ["Ba₃W₂O₉'s bare levels, and so the dipole, are those of its partly filled plane, and may be far from a real surface's. So may the line-up, where the crystals hardly bond."]}, "run_times": ["structure search with the learned potential PET-MAD and D3 (374 atoms): 1,128 s on 16 vCPUs (AMD EPYC).", "r²SCAN+rVV10 potentials and edges of a bulk crystal in our DFT code, 2 runs (20 to 28 atoms): 7 to 11 s each on 16 vCPUs (AMD EPYC, Intel Xeon).", "HSE06 band edges of a bulk crystal in our DFT code (28 atoms): 9 s on 60 vCPUs (AMD EPYC).", "HSE06 band edges of a bulk crystal in our DFT code (20 atoms): 35 s on 16 vCPUs (AMD EPYC).", "r²SCAN+rVV10 relaxation of a slab in our DFT code (374 atoms): 1,837 s on 60 vCPUs (Intel Xeon).", "r²SCAN+rVV10 single point of a slab in our DFT code (374 atoms): 783 s on 60 vCPUs (Intel Xeon).", "r²SCAN+rVV10 relaxation of a slab in our DFT code, 2 runs (150 to 224 atoms): 362 to 409 s each on 16 vCPUs (Intel Xeon).", "r²SCAN+rVV10 single point of a slab in our DFT code, 2 runs (150 to 224 atoms): 197 to 333 s each on 16 vCPUs (Intel Xeon)."]}